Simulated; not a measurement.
{"material": "I4₁/amd GdVO₄(110) on 4H SiC(10-10)", "family": "junctions of semiconductors and insulators", "design": {"substrate": "SiC 4H", "film": "GdVO4", "fit": 1}, "method": "One abrupt interface between two stoichiometric slabs in vacuum, at 0 K, with the film strained to the substrate. Indices are on the axes of each space group's standard setting. Each crystal was relaxed beforehand in r²SCAN+rVV10 in VASP. The learned potential PET-MAD ranked its faces and endings, and with D3 chose the arrangement, and but for magnetic metals and some other magnets set the film's thinning and inner displacements and each slab's far face, which DFT holds as they are. r²SCAN+rVV10 in our DFT code (PAW, 480 eV, dipole correction) relaxed up to 6 Å on each side of the interface, and the same atoms of each slab alone, for up to three pairs of endings. The values are those of the pair with the highest work of separation less the cost of its two cuts, which is the potential's less what the bare slabs gain in DFT. Band edges are those of the unstrained bulk crystals in HSE06, plus any spin–orbit shift from r²SCAN in VASP, lined up by the atoms' potentials in each slab's middle, and followed to the interface along any field there.", "check_against_measurements": {"summary": "The valence offsets were compared with published measurements on 103 pairs, whatever face was measured, and the conduction offsets on 40, many of them derived from measured gaps. They were 0.91 and 0.93 eV off (root mean square). Half of the valence offsets were within 0.38 eV, but 19 missed by over 1 eV, and the worst by 3.9 eV. Sorted afterwards, those with a face that is said to be made neutral by a partly filled plane, or with a warning of a field, did no better than predicting no change, and those with a gap of over 6 eV were about 1.2 eV off. The work and the dipole are unchecked. About a fifth of the library was added after this comparison: most of its magnets, ordered alloys and semimetals, every crystal of over 24 atoms, and those with Pr, Nd or a noble gas.", "properties": {"valence offset": {"bar": "missed, with a mean error in a change of 0.92 eV, against a bar of 0.35 and 1.76 for predicting no change", "least_change_taken_as_resolved": "0.95 eV"}, "conduction offset": {"bar": "missed, with a mean error in a change of 0.70 eV, against a bar of 0.35 and 1.42 for predicting no change", "least_change_taken_as_resolved": "0.95 eV"}}}, "known_limit": "Where our DFT code holds a lanthanide's 4f shell in the core, it uses pslibrary's PAW files with an added f projector. That projector was set by agreement with VASP, so a repeat in VASP isn't wholly independent.", "warnings": ["The 4f electrons of Gd are held in the core, as for a trivalent atom, by pslibrary's PAW files with an added f projector that was set by agreement with VASP.", "Nothing tests how far the two crystals would react in time, or whether this interface could be grown. Other faces, endings or oxygen contents can give very different values."], "caution": "Some of these results are doubtful; see the notes after them.", "substrate": {"formula": "SiC", "space_group": "P6_3mc (4H)", "lattice_lengths_A": [3.074, 3.074, 10.063], "face": "(10-10)", "cells_in_the_ending": 1, "outer_planes_before_relaxing": "SiC, Si₂C₂ at 0.9 Å, SiC at 1.8 Å, SiC at 2.7 Å", "on_the_relaxed_bare_face": "each element's outermost atom lies at a depth of 0.0 Å for C and 0.1 Å for Si", "hse06_gap_eV": 3.14, "r2scan_rvv10_gap_without_spin_orbit_coupling_eV": 2.57, "spin_orbit_coupling_included": false, "bare_ionisation_energy_eV": 6.4, "bare_electron_affinity_eV": 3.25}, "film": {"formula": "GdVO4", "space_group": "I4_1/amd", "lattice_lengths_A": [7.159, 7.159, 6.317], "face": "(110)", "cells_in_the_ending": 1, "outer_planes_before_relaxing": "O₂, GdV at 0.9 Å, O₂ at 1.9 Å, O₂ at 2.5 Å", "on_the_relaxed_bare_face": "each element's outermost atom lies at a depth of 0.0 Å for O, 0.9 Å for V and 1.1 Å for Gd", "note": "The lattice lengths are the unstrained crystal's, and the bare levels the strained film's.", "hse06_gap_eV": 4.46, "r2scan_rvv10_gap_without_spin_orbit_coupling_eV": 3.31, "spin_orbit_coupling_included": true, "bare_ionisation_energy_eV": 8.81, "bare_electron_affinity_eV": 4.35}, "fit": "2 cells of GdVO₄(110) on 2 of SiC(10-10), with [001] along [1-210], in 61.9 Å² and 208 atoms; the film is strained by −0.6% and −2.7% in the plane and +1.8% along its normal", "values": {"valence_offset_eV": -2.85, "conduction_offset_eV": -1.54, "work_of_separation_J_per_m2": 1.88, "shortest_distance_across_A": 1.64, "interface_dipole_eV": -0.44, "alignment": "staggered (type II), with the lower conduction edge in GdVO₄ and the higher valence edge in SiC"}, "standard_errors": {}, "definitions": {"valence_offset_eV": "The film's valence edge less the substrate's.", "conduction_offset_eV": "The film's conduction edge less the substrate's.", "work_of_separation_J_per_m2": "The energy to part the interface into two relaxed slabs, with the film still strained.", "shortest_distance_across_A": "The shortest distance between an atom of the substrate and one of the film.", "interface_dipole_eV": "How far joining raises the film's levels against the substrate's, from where a common vacuum level puts them."}, "search": ["the learned potential PET-MAD, with D3's dispersion, relaxed 32 placings, and has a work of separation of 2.14 J/m² for this one", "SiC ends, before relaxing and in one cell of its face, in SiC, Si₂C₂ at 0.9 Å, SiC at 1.8 Å, SiC at 2.7 Å", "GdVO₄ ends, before relaxing and in one cell of its face, in O₂, GdV at 0.9 Å, O₂ at 1.9 Å, O₂ at 2.5 Å", "the potential has no spin, and was given Y in place of Gd"], "other_endings": [], "bonding": "shortest distance across 1.64 Å (O–Si, the film's atom first); contacts within 1.17 times their covalent radii and 0.7 Å of both atoms' shortest: O–Si 4.8 per nm² at 1.64–1.71 Å, V–C 1.6 per nm² at 2.04 Å, Gd–C 1.6 per nm² at 2.42 Å", "structure": {"cell_A": [[6.148, 0.0, 0.0], [0.0, 10.063, 0.0], [0.0, 0.0, 51.84]], "symbols": "Si C Si Si C C Si C Si C Si Si C C Si C Si C Si Si C C Si C Si C Si Si C C Si C Si C Si Si C C Si C Si C Si Si C C Si C Si C Si Si C C Si C Si C Si Si C C Si C Si C Si Si C C Si C Si C Si Si C C Si C Si C Si Si C C Si C Si C Si Si C C Si C Si C Si Si C C Si C Si C Si Si C C Si C O O Gd V O O O O Gd V O O O O Gd V O O O O Gd V O O O O Gd V O O O O Gd V O O O O Gd V O O O O Gd V O O O O Gd V O O O O Gd V O O O O Gd V O O O O Gd V O O O O Gd V O O O O Gd V O O O O Gd V O O O O Gd V O O", "substrate_atoms": 112, "positions_from_the_learned_potential_A": [[1.54, 2.4, 6.66], [1.54, 0.69, 6.59], [3.07, 9.98, 7.2], [3.07, 5.07, 7.51], [3.07, 8.19, 7.44], [3.07, 3.26, 7.21], [1.54, 7.62, 8.18], [1.54, 5.69, 8.25], [0.0, 2.47, 9.16], [6.15, 0.63, 9.12], [1.54, 0.0, 9.99], [1.54, 5.05, 10.05], [1.54, 8.18, 10.03], [1.54, 3.17, 9.98], [3.07, 7.58, 10.89], [3.07, 5.66, 10.9], [1.54, 2.52, 11.79], [1.54, 0.62, 11.79], [3.07, 0.0, 12.67], [3.07, 5.03, 12.67], [3.07, 8.18, 12.67], [3.07, 3.15, 12.67], [1.54, 7.55, 13.56], [1.54, 5.66, 13.56], [0.0, 2.52, 14.45], [0.0, 0.62, 14.45], [1.54, 0.0, 15.34], [1.54, 5.03, 15.34], [1.54, 8.18, 15.34], [1.54, 3.15, 15.34], [3.07, 7.55, 16.22], [3.07, 5.66, 16.22], [1.54, 2.52, 17.11], [1.54, 0.62, 17.11], [3.07, 0.0, 18.0], [3.07, 5.03, 18.0], [3.07, 8.18, 18.0], [3.07, 3.15, 18.0], [1.54, 7.55, 18.89], [1.54, 5.66, 18.89], [0.0, 2.53, 19.78], [0.0, 0.63, 19.78], [1.54, 0.03, 20.67], [1.54, 5.02, 20.66], [1.54, 8.2, 20.65], [1.54, 3.14, 20.65], [3.08, 7.54, 21.5], [3.07, 5.68, 21.54], [1.52, 2.56, 22.5], [1.55, 0.64, 22.48], [6.15, 0.01, 23.3], [6.08, 4.98, 23.35], [0.01, 8.18, 23.26], [6.15, 3.19, 23.24], [1.53, 7.42, 23.86], [1.5, 5.67, 24.2], [4.61, 2.4, 6.66], [4.61, 0.69, 6.59], [6.15, 9.98, 7.2], [6.15, 5.07, 7.51], [6.15, 8.19, 7.44], [6.15, 3.26, 7.21], [4.61, 7.62, 8.18], [4.61, 5.69, 8.25], [3.07, 2.47, 9.16], [3.07, 0.63, 9.12], [4.61, 0.0, 9.99], [4.61, 5.05, 10.05], [4.61, 8.18, 10.03], [4.61, 3.17, 9.98], [6.15, 7.58, 10.89], [6.15, 5.66, 10.9], [4.61, 2.52, 11.79], [4.61, 0.62, 11.79], [6.15, 0.0, 12.67], [6.15, 5.03, 12.67], [6.15, 8.18, 12.67], [6.15, 3.15, 12.67], [4.61, 7.55, 13.56], [4.61, 5.66, 13.56], [3.07, 2.52, 14.45], [3.07, 0.62, 14.45], [4.61, 0.0, 15.34], [4.61, 5.03, 15.34], [4.61, 8.18, 15.34], [4.61, 3.15, 15.34], [6.15, 7.55, 16.22], [6.15, 5.66, 16.22], [4.61, 2.52, 17.11], [4.61, 0.62, 17.11], [6.15, 0.0, 18.0], [6.15, 5.03, 18.0], [6.15, 8.18, 18.0], [6.15, 3.15, 18.0], [4.61, 7.55, 18.89], [4.61, 5.66, 18.89], [3.07, 2.53, 19.78], [3.07, 0.63, 19.78], [4.61, 0.03, 20.66], [4.61, 5.02, 20.66], [4.61, 8.2, 20.65], [4.61, 3.14, 20.65], [6.15, 7.52, 21.48], [0.0, 5.66, 21.53], [4.63, 2.54, 22.5], [4.61, 0.62, 22.45], [3.09, 0.04, 23.33], [3.11, 5.0, 23.35], [3.09, 8.21, 23.34], [3.08, 3.21, 23.14], [4.65, 7.51, 24.15], [4.6, 5.7, 24.18], [1.64, 8.43, 45.25], [1.03, 1.88, 45.24], [5.95, 7.67, 44.12], [5.95, 2.65, 44.38], [1.83, 6.66, 43.41], [0.84, 3.67, 43.41], [5.48, 6.12, 42.6], [3.34, 4.21, 42.61], [1.34, 5.16, 41.75], [4.41, 5.16, 41.69], [5.49, 4.23, 40.77], [3.33, 6.08, 40.77], [1.79, 3.57, 40.11], [0.87, 6.74, 40.11], [5.95, 2.64, 39.18], [5.95, 7.68, 39.18], [1.79, 1.73, 38.23], [0.88, 8.59, 38.23], [2.42, 6.08, 37.55], [0.25, 4.24, 37.55], [4.41, 5.16, 36.6], [1.33, 5.16, 36.6], [2.4, 4.22, 35.67], [0.26, 6.09, 35.66], [1.8, 8.61, 34.96], [0.86, 1.7, 34.96], [5.95, 7.68, 34.03], [5.95, 2.64, 34.02], [1.79, 6.76, 33.08], [0.88, 3.56, 33.08], [5.49, 6.08, 32.4], [3.33, 4.24, 32.4], [1.33, 5.16, 31.45], [4.41, 5.16, 31.45], [5.49, 4.22, 30.51], [3.33, 6.08, 30.49], [1.78, 3.59, 29.85], [0.88, 6.75, 29.8], [5.95, 2.62, 28.92], [5.93, 7.68, 28.9], [1.77, 1.86, 27.93], [0.84, 8.55, 27.87], [2.37, 6.09, 27.02], [0.23, 4.21, 26.92], [4.44, 5.15, 26.56], [1.57, 4.91, 26.08], [2.74, 3.78, 25.85], [4.78, 8.2, 25.66], [4.71, 3.4, 45.25], [4.11, 6.91, 45.24], [2.87, 2.64, 44.12], [2.87, 7.68, 44.38], [4.9, 1.63, 43.41], [3.91, 8.7, 43.41], [2.41, 1.09, 42.6], [0.27, 9.24, 42.61], [4.41, 0.13, 41.75], [1.34, 0.13, 41.69], [2.41, 9.27, 40.77], [0.25, 1.05, 40.77], [4.87, 8.6, 40.11], [3.95, 1.71, 40.11], [2.87, 7.68, 39.18], [2.87, 2.64, 39.18], [4.86, 6.76, 38.23], [3.95, 3.56, 38.23], [5.49, 1.05, 37.55], [3.33, 9.28, 37.55], [1.33, 0.13, 36.6], [4.41, 0.13, 36.6], [5.48, 9.25, 35.67], [3.34, 1.06, 35.66], [4.88, 3.58, 34.96], [3.94, 6.74, 34.96], [2.87, 2.64, 34.03], [2.87, 7.68, 34.02], [4.86, 1.73, 33.08], [3.95, 8.59, 33.08], [2.42, 1.05, 32.4], [0.25, 9.28, 32.4], [4.41, 0.13, 31.45], [1.33, 0.13, 31.45], [2.4, 9.25, 30.49], [0.26, 1.06, 30.48], [4.88, 8.63, 29.81], [3.92, 1.68, 29.83], [2.85, 7.67, 28.9], [2.89, 2.68, 28.95], [4.81, 6.71, 28.06], [4.05, 3.62, 28.14], [5.41, 0.84, 27.26], [3.26, 9.39, 27.38], [1.37, 0.25, 26.58], [4.45, 9.9, 26.23], [6.08, 0.32, 24.9], [3.16, 0.42, 24.99]], "relaxed_positions_A": [[1.54, 2.4, 6.66], [1.54, 0.69, 6.59], [3.07, 9.98, 7.2], [3.07, 5.07, 7.51], [3.07, 8.19, 7.44], [3.07, 3.26, 7.21], [1.54, 7.62, 8.18], [1.54, 5.69, 8.25], [0.0, 2.47, 9.16], [6.15, 0.63, 9.12], [1.54, 0.0, 9.99], [1.54, 5.05, 10.05], [1.54, 8.18, 10.03], [1.54, 3.17, 9.98], [3.07, 7.58, 10.89], [3.07, 5.66, 10.9], [1.54, 2.52, 11.79], [1.54, 0.62, 11.79], [3.07, 0.0, 12.67], [3.07, 5.03, 12.67], [3.07, 8.18, 12.67], [3.07, 3.15, 12.67], [1.54, 7.55, 13.56], [1.54, 5.66, 13.56], [0.0, 2.52, 14.45], [0.0, 0.62, 14.45], [1.54, 0.0, 15.34], [1.54, 5.03, 15.34], [1.54, 8.18, 15.34], [1.54, 3.15, 15.34], [3.07, 7.55, 16.22], [3.07, 5.66, 16.22], [1.54, 2.52, 17.11], [1.54, 0.62, 17.11], [3.07, 0.0, 18.0], [3.07, 5.03, 18.0], [3.07, 8.18, 18.0], [3.07, 3.15, 18.0], [1.54, 7.55, 18.89], [1.54, 5.66, 18.89], [-0.0, 2.52, 19.78], [0.0, 0.63, 19.79], [1.54, 0.02, 20.68], [1.53, 5.01, 20.66], [1.54, 8.19, 20.66], [1.54, 3.14, 20.66], [3.08, 7.53, 21.5], [3.06, 5.67, 21.54], [1.51, 2.55, 22.52], [1.54, 0.64, 22.5], [6.14, -0.0, 23.3], [6.09, 4.96, 23.35], [0.01, 8.18, 23.27], [6.15, 3.16, 23.32], [1.53, 7.42, 23.86], [1.5, 5.67, 24.21], [4.61, 2.4, 6.66], [4.61, 0.69, 6.59], [6.15, 9.98, 7.2], [6.15, 5.07, 7.51], [6.15, 8.19, 7.44], [6.15, 3.26, 7.21], [4.61, 7.62, 8.18], [4.61, 5.69, 8.25], [3.07, 2.47, 9.16], [3.07, 0.63, 9.12], [4.61, 0.0, 9.99], [4.61, 5.05, 10.05], [4.61, 8.18, 10.03], [4.61, 3.17, 9.98], [6.15, 7.58, 10.89], [6.15, 5.66, 10.9], [4.61, 2.52, 11.79], [4.61, 0.62, 11.79], [6.15, 0.0, 12.67], [6.15, 5.03, 12.67], [6.15, 8.18, 12.67], [6.15, 3.15, 12.67], [4.61, 7.55, 13.56], [4.61, 5.66, 13.56], [3.07, 2.52, 14.45], [3.07, 0.62, 14.45], [4.61, 0.0, 15.34], [4.61, 5.03, 15.34], [4.61, 8.18, 15.34], [4.61, 3.15, 15.34], [6.15, 7.55, 16.22], [6.15, 5.66, 16.22], [4.61, 2.52, 17.11], [4.61, 0.62, 17.11], [6.15, 0.0, 18.0], [6.15, 5.03, 18.0], [6.15, 8.18, 18.0], [6.15, 3.15, 18.0], [4.61, 7.55, 18.89], [4.61, 5.66, 18.89], [3.08, 2.53, 19.79], [3.07, 0.63, 19.78], [4.61, 0.02, 20.67], [4.61, 5.01, 20.67], [4.61, 8.2, 20.66], [4.61, 3.13, 20.66], [6.15, 7.51, 21.48], [0.0, 5.65, 21.54], [4.65, 2.54, 22.51], [4.62, 0.63, 22.45], [3.1, 0.04, 23.33], [3.11, 5.0, 23.35], [3.09, 8.21, 23.35], [3.08, 3.2, 23.16], [4.65, 7.5, 24.15], [4.61, 5.7, 24.17], [1.61, 8.48, 45.33], [1.01, 1.93, 45.33], [5.92, 7.72, 44.21], [5.92, 2.7, 44.46], [1.81, 6.71, 43.49], [0.82, 3.72, 43.5], [5.46, 6.17, 42.69], [3.32, 4.26, 42.7], [1.31, 5.21, 41.84], [4.38, 5.21, 41.78], [5.46, 4.28, 40.86], [3.3, 6.13, 40.85], [1.77, 3.62, 40.2], [0.85, 6.79, 40.19], [5.92, 2.69, 39.26], [5.92, 7.73, 39.26], [1.77, 1.78, 38.32], [0.86, 8.64, 38.32], [2.39, 6.13, 37.63], [0.23, 4.29, 37.64], [4.38, 5.21, 36.69], [1.31, 5.21, 36.69], [2.38, 4.27, 35.75], [0.24, 6.14, 35.75], [1.78, 8.66, 35.05], [0.84, 1.75, 35.05], [5.92, 7.73, 34.11], [5.92, 2.69, 34.11], [1.77, 6.81, 33.16], [0.86, 3.61, 33.17], [5.47, 6.13, 32.48], [3.3, 4.29, 32.48], [1.31, 5.21, 31.53], [4.38, 5.21, 31.54], [5.45, 4.26, 30.6], [3.32, 6.15, 30.6], [1.76, 3.63, 29.93], [0.86, 6.81, 29.89], [5.92, 2.67, 28.91], [5.91, 7.73, 28.98], [1.78, 1.9, 28.0], [0.78, 8.61, 27.93], [2.33, 6.15, 27.05], [0.23, 4.23, 27.02], [4.44, 5.23, 26.54], [1.55, 4.93, 26.12], [2.74, 3.82, 25.88], [4.75, 8.13, 25.7], [4.69, 3.45, 45.33], [4.08, 6.96, 45.33], [2.85, 2.69, 44.21], [2.85, 7.73, 44.46], [4.88, 1.68, 43.49], [3.89, 8.75, 43.5], [2.38, 1.14, 42.69], [0.24, 9.29, 42.7], [4.39, 0.18, 41.84], [1.31, 0.18, 41.78], [2.39, 9.32, 40.86], [0.23, 1.1, 40.85], [4.84, 8.65, 40.2], [3.92, 1.76, 40.19], [2.85, 7.73, 39.26], [2.85, 2.69, 39.26], [4.84, 6.81, 38.32], [3.93, 3.61, 38.32], [5.47, 1.1, 37.63], [3.3, 9.33, 37.64], [1.31, 0.18, 36.69], [4.38, 0.18, 36.69], [5.45, 9.3, 35.75], [3.31, 1.11, 35.75], [4.85, 3.63, 35.05], [3.91, 6.79, 35.05], [2.85, 2.69, 34.11], [2.85, 7.73, 34.11], [4.84, 1.78, 33.16], [3.93, 8.64, 33.17], [2.39, 1.1, 32.48], [0.23, 9.33, 32.48], [4.38, 0.18, 31.53], [1.31, 0.18, 31.54], [2.36, 9.3, 30.59], [0.25, 1.12, 30.58], [4.86, 8.68, 29.9], [3.91, 1.74, 29.91], [2.82, 7.73, 28.9], [2.87, 2.74, 29.02], [4.8, 6.73, 28.16], [3.99, 3.7, 28.2], [5.39, 0.9, 27.29], [3.26, 9.38, 27.39], [1.4, 0.3, 26.57], [4.5, 9.89, 26.22], [6.04, 0.27, 24.92], [3.18, 0.41, 24.99]], "largest_force_eV_per_A": 0.037}, "notes_on_the_results": {"warnings": ["Alone, the slab of SiC has states deep in its gap, as a face that isn't fully reconstructed does. Its bare levels, the dipole and the work may therefore be far from a real surface's, and so may the line-up where the crystals hardly bond.", "The joined cell has next to no gap in r²SCAN, so the offsets depend on how the states there are filled.", "The joined cell has rearranged, moving an atom of O in GdVO₄ by 2.6 Å, and another search could end elsewhere."]}, "run_times": ["structure search with the learned potential PET-MAD and D3 (208 atoms): 595 s on 16 vCPUs (AMD EPYC).", "r²SCAN+rVV10 potentials and edges of a bulk crystal in our DFT code (8 atoms): 9 s on 16 vCPUs (AMD EPYC).", "HSE06 band edges of a bulk crystal in our DFT code (8 atoms): 6 s on 16 vCPUs (AMD EPYC).", "r²SCAN+rVV10 potentials and edges of a bulk crystal in our DFT code (12 atoms): 6 s on 16 vCPUs (AMD EPYC).", "HSE06 band edges of a bulk crystal in our DFT code (12 atoms): 31 s on 16 vCPUs (AMD EPYC).", "r²SCAN+rVV10 relaxation of a slab in our DFT code, 3 runs (96 to 208 atoms): 921 to 6,947 s each on 16 vCPUs (AMD EPYC, Intel Xeon).", "r²SCAN+rVV10 single point of a slab in our DFT code, 2 runs (96 to 208 atoms): 115 to 1,534 s each on 16 vCPUs (AMD EPYC).", "r²SCAN+rVV10 relaxation of a slab in our DFT code (112 atoms): 155 s on 16 vCPUs (Intel Xeon).", "r²SCAN+rVV10 single point of a slab in our DFT code (112 atoms): 25 s on 16 vCPUs (AMD EPYC)."]}